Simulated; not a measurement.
{"material": "P6/mmm TaB₂(10-12) on P4/nmm SrTiN₂(001)", "family": "metals on semiconductors and insulators", "design": {"substrate": "SrTiN2", "film": "TaB2", "fit": 1}, "method": "One abrupt interface between two stoichiometric slabs in vacuum, at 0 K, with the film strained to the substrate. Indices are on the axes of each space group's standard setting. Each crystal was relaxed beforehand in r²SCAN+rVV10 in VASP. The learned potential PET-MAD ranked its faces and endings, and with D3 chose the arrangement, and but for magnetic metals and some other magnets set the film's thinning and inner displacements and each slab's far face, which DFT holds as they are. r²SCAN+rVV10 in our DFT code (PAW, 480 eV, dipole correction) relaxed up to 6 Å on each side of the interface, and the same atoms of each slab alone, for up to three pairs of endings. The values are those of the pair with the highest work of separation less the cost of its two cuts, which is the potential's less what the bare slabs gain in DFT. Band edges are those of the unstrained bulk crystals in HSE06, plus any spin–orbit shift from r²SCAN in VASP, lined up by the atoms' potentials in each slab's middle, and followed to the interface along any field there.", "check_against_measurements": {"summary": "The barriers were compared with published measurements on 249 pairs, whatever face was measured and with a pair's two barriers related by its measured gap, and were 0.45 eV off for electrons and 0.53 for holes (root mean square), with the largest misses on wide gaps. Their differences between two substrates under one metal beat predicting none, though for electrons only narrowly without the gaps of over 5 eV, but those between two metals on one substrate didn't: they were 0.44 eV off against 0.38, though 70% of those measured at 0.2 eV or more had the right sign. The works were compared with those of 62 pairs, mostly from liquid drops on ceramics or glass and then raised by 28% (the median by which the solid metals' calculated surface energies exceed their liquids' measured surface tensions), and were 0.76 J/m² too high on average, most of all on nitrides, SiC and diamond, and their differences were worse than predicting none (1.04 against 0.54 J/m²). The dipole is unchecked. Where two metals' barriers were calculated to differ by 0.65 eV or more, the measured difference was typically a third of that, so a ranking of metals is the calculation's, and may not hold in real contacts. The 25 electron barriers that were calculated at 0.6 eV or less, with 1.5 eV or more for holes, were 0.5 eV too low on average. About a fifth of the library was added after this comparison: most of its magnets, ordered alloys and semimetals, every crystal of over 24 atoms, and those with Pr, Nd or a noble gas. Eleven electron barriers with those metals, seven of them Cr's, were then 0.77 eV off, or 0.43 without Cr on BN, which was 2.2 eV too low. Three more were stopped unfinished.", "properties": {"electron barrier": {"bar": "missed, with an error in a change of substrate of 0.63 eV, against a bar of 0.40 and 1.31 for predicting no change", "least_change_taken_as_resolved": "0.65 eV"}, "hole barrier": {"bar": "missed, with an error in a change of substrate of 0.80 eV, against a bar of 0.40 and 1.71 for predicting no change", "least_change_taken_as_resolved": "0.8 eV"}}, "failed": {"a barrier's change between two metals on one substrate": "an error of 0.44 eV, against a bar of 0.40 and 0.38 for predicting no change", "work of separation": "an error in a change of 1.04 J/m², against a bar of 0.45 and 0.54 for predicting no change"}}, "known_limit": "Against measurements of liquid metals on crystals with a gap, this method's works of separation did worse than predicting no change. They are those of ideal, clean faces, and can be many times the measured ones, above all on diamond, SiC and nitrides.", "warnings": ["Nothing tests how far the two crystals would react in time, or whether this interface could be grown. Other faces, endings or oxygen contents can give very different values."], "caution": "Some of these results are doubtful; see the notes after them.", "substrate": {"formula": "SrTiN2", "space_group": "P4/nmm", "lattice_lengths_A": [3.877, 3.877, 7.692], "face": "(001)", "cells_in_the_ending": 1, "outer_planes_before_relaxing": "SrN, Ti at 1.9 Å, N₂ at 2.6 Å", "on_the_relaxed_bare_face": "each element's outermost atom lies at a depth of 0.0 Å for Sr, 0.1 Å for N and 1.9 Å for Ti", "hse06_gap_eV": 1.92, "r2scan_rvv10_gap_without_spin_orbit_coupling_eV": 1.15, "spin_orbit_coupling_included": true, "bare_ionisation_energy_eV": 3.21, "bare_electron_affinity_eV": 1.29}, "film": {"formula": "TaB2", "space_group": "P6/mmm", "lattice_lengths_A": [3.082, 3.082, 3.31], "face": "(10-12)", "cells_in_the_ending": 1, "outer_planes_before_relaxing": "Ta, B at 0.5 Å, B at 0.9 Å, Ta at 1.4 Å", "on_the_relaxed_bare_face": "each element's outermost atom lies at a depth of 0.0 Å for Ta and 0.3 Å for B", "note": "The lattice lengths are the unstrained crystal's, and the bare levels the strained film's.", "bare_work_function_eV": 4.02}, "fit": "4 cells of TaB₂(10-12) on 5 of SrTiN₂(001), with [14-5-3] along [120], in 75.2 Å² and 216 atoms; the film is strained by −0.5% and −2.4% in the plane and +0.7% along its normal", "values": {"electron_barrier_eV": 0.12, "hole_barrier_eV": 1.8, "work_of_separation_J_per_m2": 1.94, "shortest_distance_across_A": 1.54, "interface_dipole_eV": 2.61}, "standard_errors": {"electron_barrier_eV": 0.2, "hole_barrier_eV": 0.2, "interface_dipole_eV": 0.2}, "definitions": {"electron_barrier_eV": "The substrate's conduction edge less the Fermi level.", "hole_barrier_eV": "The Fermi level less the substrate's valence edge.", "work_of_separation_J_per_m2": "The energy to part the interface into two relaxed slabs, with the film still strained.", "shortest_distance_across_A": "The shortest distance between an atom of the substrate and one of the film.", "interface_dipole_eV": "How far joining raises the film's levels against the substrate's, from where a common vacuum level puts them.", "standard_errors": "Rough allowances for tied endings, a field in a slab, charge in r²SCAN's bands or a semimetal's gap on the k-mesh. They aren't statistical, and leave out the method's own error."}, "search": ["the learned potential PET-MAD, with D3's dispersion, relaxed 32 placings of 2 pairs of endings, and has a work of separation of 1.84 J/m² for this one", "SrTiN₂ ends, before relaxing and in one cell of its face, in SrN, Ti at 1.9 Å, N₂ at 2.6 Å", "TaB₂ ends, before relaxing and in one cell of its face, in Ta, B at 0.5 Å, B at 0.9 Å, Ta at 1.4 Å"], "other_endings": ["in the same DFT with TaB₂ ending in B, B at 0.5 Å, Ta at 0.9 Å, B at 1.4 Å, which ranks 1.15 J/m² behind: electron barrier 1.50 eV, hole barrier 0.42 eV, dipole +2.26 eV and work of separation 0.77 J/m², with a bare work function of 5.04 eV for TaB₂ and B–Sr nearest across (its joined cell's furthest atom, of Sr, moved 0.37 Å; less sure, for charge in r²SCAN's own bands)"], "bonding": "shortest distance across 1.54 Å (B–N, the film's atom first); contacts within 1.17 times their covalent radii and 0.7 Å of both atoms' shortest: B–N 1.3 per nm² at 1.54 Å, Ta–N 4.0 per nm² at 2.03–2.18 Å, Ta–Sr 2.7 per nm² at 2.74–3.38 Å, B–Sr 10.6 per nm² at 2.80–3.13 Å", "structure": {"cell_A": [[3.877, 7.754, 0.0], [-7.754, 3.877, 0.0], [0.0, 0.0, 48.0]], "symbols": "Sr N Ti N N Ti N Sr Sr N Ti N N Ti N Sr Sr N Ti N N Ti N Sr Sr N Ti N N Ti N Sr Sr N Ti N N Ti N Sr Sr N Ti N N Ti N Sr Sr N Ti N N Ti N Sr Sr N Ti N N Ti N Sr Sr N Ti N N Ti N Sr Sr N Ti N N Ti N Sr Sr N Ti N N Ti N Sr Sr N Ti N N Ti N Sr Sr N Ti N N Ti N Sr Sr N Ti N N Ti N Sr Sr N Ti N N Ti N Sr B B Ta B B Ta B B Ta B B Ta B B Ta B B Ta B B Ta B B Ta B B Ta B B Ta B B Ta B B Ta B B Ta B B Ta B B Ta B B Ta B B Ta B B Ta B B Ta B B Ta B B Ta B B Ta B B Ta B B Ta B B Ta B B Ta B B Ta B B Ta B B Ta B B Ta B B Ta B B Ta", "substrate_atoms": 120, "positions_from_the_learned_potential_A": [[-3.87, 5.82, 7.32], [-1.93, 3.88, 7.47], [-1.94, 3.88, 9.29], [-3.88, 3.88, 9.95], [-1.94, 5.82, 9.95], [-3.88, 5.82, 10.61], [-3.88, 5.82, 12.43], [-1.94, 3.88, 12.54], [-3.88, 5.82, 15.03], [-1.94, 3.88, 15.14], [-1.94, 3.88, 16.97], [-3.88, 3.88, 17.63], [-1.94, 5.82, 17.63], [-3.88, 5.82, 18.3], [-3.88, 5.82, 20.13], [-1.94, 3.88, 20.23], [-3.88, 5.82, 22.72], [-1.94, 3.88, 22.83], [-1.95, 3.85, 24.69], [-3.87, 3.79, 25.28], [-1.87, 5.79, 25.26], [-3.87, 5.76, 25.85], [-3.89, 5.68, 27.59], [-2.17, 3.77, 28.24], [-3.87, 9.7, 7.32], [-1.93, 7.75, 7.47], [-1.94, 7.76, 9.29], [-3.88, 7.76, 9.95], [-1.94, 9.7, 9.95], [-3.88, 9.69, 10.61], [-3.88, 9.69, 12.43], [-1.94, 7.75, 12.54], [-3.88, 9.69, 15.03], [-1.94, 7.75, 15.14], [-1.94, 7.75, 16.97], [-3.88, 7.75, 17.63], [-1.94, 9.69, 17.63], [-3.88, 9.69, 18.3], [-3.88, 9.69, 20.13], [-1.94, 7.75, 20.23], [-3.88, 9.69, 22.72], [-1.94, 7.75, 22.83], [-1.95, 7.76, 24.64], [-3.88, 7.76, 25.27], [-1.91, 9.7, 25.28], [-3.87, 9.76, 25.85], [-3.86, 9.8, 27.59], [-2.38, 7.58, 28.04], [0.01, 1.94, 7.32], [-5.81, 3.88, 7.47], [-5.81, 3.88, 9.29], [-0.0, 0.0, 9.95], [-5.82, 5.82, 9.95], [-0.0, 1.94, 10.61], [-0.0, 1.94, 12.43], [-5.82, 3.88, 12.54], [-0.0, 1.94, 15.03], [-5.82, 3.88, 15.14], [-5.82, 3.88, 16.97], [0.0, 0.0, 17.63], [-5.82, 5.82, 17.63], [-0.0, 1.94, 18.3], [-0.0, 1.94, 20.13], [-5.82, 3.88, 20.23], [-0.0, 1.94, 22.72], [-5.82, 3.88, 22.83], [-5.81, 3.88, 24.62], [0.0, 0.1, 25.32], [-5.85, 5.82, 25.28], [0.05, 2.07, 26.11], [0.32, 2.21, 28.07], [-5.82, 3.85, 27.61], [0.01, 5.82, 7.32], [-5.81, 7.75, 7.47], [-5.81, 7.76, 9.29], [-0.0, 3.88, 9.95], [1.93, 5.82, 9.95], [-0.0, 5.82, 10.61], [-0.0, 5.82, 12.43], [1.94, 3.88, 12.54], [-0.0, 5.82, 15.03], [1.94, 3.88, 15.14], [1.94, 3.88, 16.97], [-0.0, 3.88, 17.63], [1.94, 5.82, 17.63], [-0.0, 5.82, 18.3], [-0.0, 5.82, 20.13], [1.94, 3.88, 20.23], [-0.0, 5.82, 22.72], [1.94, 3.88, 22.83], [-5.81, 7.76, 24.64], [0.01, 3.89, 25.4], [1.87, 5.85, 25.29], [-0.03, 5.84, 26.05], [-0.01, 5.8, 28.0], [-5.58, 8.0, 27.75], [-3.87, 1.94, 7.32], [1.94, 7.75, 7.47], [1.94, 7.76, 9.29], [-0.0, 7.76, 9.95], [-1.94, 1.94, 9.95], [-3.88, 1.94, 10.61], [-0.0, 9.69, 12.43], [1.94, 7.75, 12.54], [-0.0, 9.69, 15.03], [1.94, 7.75, 15.14], [1.94, 7.75, 16.97], [-0.0, 7.75, 17.63], [-1.94, 1.94, 17.63], [-0.0, 9.69, 18.3], [-0.0, 9.69, 20.13], [1.94, 7.75, 20.23], [-0.0, 9.69, 22.72], [1.94, 7.75, 22.83], [1.95, 7.77, 24.69], [-0.01, 7.76, 25.33], [-1.93, 1.94, 25.71], [-0.04, 9.56, 26.09], [-0.27, 9.38, 28.02], [2.25, 7.9, 28.17], [-1.5, 5.24, 40.68], [-1.25, 6.94, 40.43], [-3.36, 6.23, 39.83], [-5.62, 5.48, 39.61], [-5.43, 7.16, 39.13], [-0.81, 5.46, 38.47], [-3.06, 4.72, 38.04], [-2.82, 6.41, 37.57], [-5.02, 5.68, 37.13], [-1.4, 6.89, 36.63], [-1.18, 8.57, 36.17], [-2.43, 4.93, 35.71], [-4.64, 4.19, 35.25], [-4.44, 5.88, 34.77], [-0.83, 7.08, 34.26], [-3.04, 6.35, 33.81], [-2.81, 8.03, 33.35], [-4.05, 4.39, 32.93], [-0.44, 5.61, 32.36], [-6.03, 5.36, 32.01], [-2.44, 6.57, 31.51], [-4.63, 5.83, 30.86], [-4.44, 7.48, 30.55], [0.94, 2.6, 30.01], [-0.53, 2.33, 40.68], [-0.28, 4.03, 40.43], [-2.39, 3.32, 39.83], [-4.66, 2.57, 39.61], [-4.46, 4.25, 39.13], [0.16, 2.56, 38.47], [-2.09, 1.81, 38.04], [-1.85, 3.51, 37.57], [-4.05, 2.77, 37.13], [-0.43, 3.98, 36.63], [-0.21, 5.67, 36.17], [-1.46, 2.02, 35.71], [0.21, 9.03, 35.24], [-3.46, 2.96, 34.77], [0.15, 4.17, 34.26], [-2.06, 3.44, 33.84], [-1.84, 5.14, 33.36], [0.8, 9.22, 32.88], [0.52, 2.68, 32.39], [-1.16, 10.17, 32.02], [-1.45, 3.67, 31.58], [-3.54, 2.97, 30.95], [-3.44, 4.63, 30.67], [-5.58, 3.84, 30.42], [-3.44, 11.05, 40.68], [-7.06, 5.0, 40.43], [2.45, 8.17, 39.83], [0.19, 7.42, 39.61], [0.39, 9.1, 39.13], [-6.63, 3.53, 38.47], [2.76, 6.66, 38.04], [-0.88, 0.6, 37.57], [0.79, 7.62, 37.13], [-7.22, 4.95, 36.63], [0.75, 2.76, 36.17], [3.38, 6.87, 35.71], [1.17, 6.13, 35.23], [1.38, 7.81, 34.77], [-6.65, 5.14, 34.3], [2.78, 8.27, 33.84], [-0.87, 2.21, 33.37], [1.74, 6.31, 32.86], [-6.25, 3.64, 32.5], [-0.22, 7.3, 31.87], [-0.48, 0.69, 31.57], [1.24, 7.77, 30.86], [-2.37, 1.72, 30.61], [-0.58, 8.95, 30.0], [-2.47, 8.14, 40.68], [-2.22, 9.84, 40.43], [-4.33, 9.14, 39.83], [1.16, 4.51, 39.61], [1.36, 6.19, 39.13], [-1.78, 8.37, 38.47], [-4.03, 7.63, 38.04], [-3.78, 9.32, 37.57], [1.76, 4.71, 37.13], [-2.37, 9.79, 36.63], [-6.03, 3.73, 36.17], [-3.4, 7.83, 35.71], [-5.62, 7.1, 35.24], [2.35, 4.91, 34.76], [-1.79, 9.97, 34.3], [-4.01, 9.24, 33.81], [-3.8, 10.92, 33.38], [-5.03, 7.3, 32.87], [-1.4, 8.49, 32.37], [0.74, 4.36, 31.85], [-3.41, 9.43, 31.5], [2.13, 4.8, 30.76], [2.36, 6.5, 30.59], [0.16, 5.84, 30.02]], "relaxed_positions_A": [[-3.87, 5.82, 7.32], [-1.93, 3.88, 7.47], [-1.94, 3.88, 9.29], [-3.88, 3.88, 9.95], [-1.94, 5.82, 9.95], [-3.88, 5.82, 10.61], [-3.88, 5.82, 12.43], [-1.94, 3.88, 12.54], [-3.88, 5.82, 15.03], [-1.94, 3.88, 15.14], [-1.94, 3.88, 16.97], [-3.88, 3.88, 17.63], [-1.94, 5.82, 17.63], [-3.88, 5.82, 18.3], [-3.88, 5.82, 20.13], [-1.94, 3.88, 20.23], [-3.88, 5.82, 22.72], [-1.94, 3.88, 22.83], [-1.95, 3.87, 24.7], [-3.89, 3.85, 25.4], [-1.94, 5.8, 25.36], [-3.91, 5.78, 26.01], [-3.97, 5.8, 27.87], [-2.08, 3.75, 28.2], [-3.87, 9.7, 7.32], [-1.93, 7.75, 7.47], [-1.94, 7.76, 9.29], [-3.88, 7.76, 9.95], [-1.94, 9.7, 9.95], [-3.88, 9.69, 10.61], [-3.88, 9.69, 12.43], [-1.94, 7.75, 12.54], [-3.88, 9.69, 15.03], [-1.94, 7.75, 15.14], [-1.94, 7.75, 16.97], [-3.88, 7.75, 17.63], [-1.94, 9.69, 17.63], [-3.88, 9.69, 18.3], [-3.88, 9.69, 20.13], [-1.94, 7.75, 20.23], [-3.88, 9.69, 22.72], [-1.94, 7.75, 22.83], [-1.95, 7.75, 24.64], [-3.88, 7.73, 25.31], [-1.9, 9.69, 25.21], [-3.87, 9.74, 25.82], [-3.84, 9.79, 27.56], [-2.26, 7.66, 27.89], [0.01, 1.94, 7.32], [-5.81, 3.88, 7.47], [-5.81, 3.88, 9.29], [-0.0, 0.0, 9.95], [-5.82, 5.82, 9.95], [-0.0, 1.94, 10.61], [0.0, 1.94, 12.43], [-5.82, 3.88, 12.54], [0.0, 1.94, 15.03], [-5.82, 3.88, 15.14], [-5.82, 3.88, 16.97], [0.0, 0.0, 17.63], [-5.82, 5.82, 17.63], [0.0, 1.94, 18.3], [0.0, 1.94, 20.13], [-5.82, 3.88, 20.23], [0.0, 1.94, 22.72], [-5.82, 3.88, 22.83], [-5.81, 3.89, 24.63], [0.02, 0.09, 25.29], [-5.8, 5.83, 25.3], [0.06, 2.06, 26.07], [0.3, 2.2, 27.95], [-5.89, 3.79, 27.62], [0.01, 5.82, 7.32], [-5.81, 7.75, 7.47], [-5.81, 7.76, 9.29], [-0.0, 3.88, 9.95], [1.93, 5.82, 9.95], [-0.0, 5.82, 10.61], [0.0, 5.82, 12.43], [1.94, 3.88, 12.54], [0.0, 5.82, 15.03], [1.94, 3.88, 15.14], [1.94, 3.88, 16.97], [0.0, 3.88, 17.63], [1.94, 5.82, 17.63], [0.0, 5.82, 18.3], [0.0, 5.82, 20.13], [1.94, 3.88, 20.23], [0.0, 5.82, 22.72], [1.94, 3.88, 22.83], [-5.81, 7.76, 24.63], [0.01, 3.9, 25.3], [1.9, 5.84, 25.27], [-0.02, 5.84, 26.02], [0.02, 5.8, 27.92], [-5.61, 8.07, 27.75], [-3.87, 1.94, 7.32], [1.94, 7.75, 7.47], [1.94, 7.76, 9.29], [-0.0, 7.76, 9.95], [-1.94, 1.94, 9.95], [-3.88, 1.94, 10.61], [0.0, 9.69, 12.43], [1.94, 7.75, 12.54], [0.0, 9.69, 15.03], [1.94, 7.75, 15.14], [1.94, 7.75, 16.97], [0.0, 7.75, 17.63], [-1.94, 1.94, 17.63], [0.0, 9.69, 18.3], [0.0, 9.69, 20.13], [1.94, 7.75, 20.23], [0.0, 9.69, 22.72], [1.94, 7.75, 22.83], [1.95, 7.78, 24.67], [-0.01, 7.74, 25.29], [-1.94, 1.95, 25.53], [-0.03, 9.59, 26.06], [-0.24, 9.4, 27.93], [2.22, 7.88, 28.11], [-1.54, 5.19, 40.61], [-1.29, 6.89, 40.36], [-3.41, 6.18, 39.76], [-5.67, 5.43, 39.53], [-5.47, 7.11, 39.06], [-0.86, 5.42, 38.4], [-3.1, 4.67, 37.97], [-2.86, 6.37, 37.5], [-5.06, 5.63, 37.06], [-1.44, 6.84, 36.56], [-1.23, 8.53, 36.1], [-2.47, 4.88, 35.64], [-4.68, 4.15, 35.17], [-4.47, 5.84, 34.68], [-0.85, 7.04, 34.21], [-3.06, 6.32, 33.7], [-2.84, 7.99, 33.23], [-4.05, 4.37, 32.84], [-0.45, 5.57, 32.29], [-6.04, 5.31, 31.95], [-2.44, 6.54, 31.37], [-4.26, 5.82, 29.38], [-4.44, 7.35, 30.4], [1.0, 2.61, 29.98], [-0.57, 2.28, 40.61], [-0.32, 3.98, 40.36], [-2.44, 3.28, 39.76], [-4.7, 2.52, 39.53], [-4.5, 4.2, 39.06], [0.11, 2.51, 38.4], [-2.13, 1.76, 37.97], [-1.89, 3.46, 37.5], [-4.1, 2.72, 37.06], [-0.48, 3.93, 36.56], [-0.26, 5.62, 36.1], [-1.5, 1.97, 35.64], [0.17, 8.99, 35.16], [-3.5, 2.93, 34.69], [0.12, 4.13, 34.22], [-2.08, 3.41, 33.76], [-1.86, 5.11, 33.27], [0.78, 9.2, 32.82], [0.51, 2.64, 32.33], [-1.17, 10.16, 31.92], [-1.45, 3.63, 31.52], [-3.5, 2.97, 30.83], [-3.43, 4.65, 30.54], [-5.52, 3.92, 30.33], [-3.48, 11.0, 40.61], [-7.1, 4.95, 40.36], [2.41, 8.12, 39.76], [0.15, 7.37, 39.53], [0.35, 9.05, 39.06], [-6.67, 3.48, 38.4], [2.72, 6.61, 37.97], [-0.92, 0.55, 37.5], [0.75, 7.57, 37.06], [-7.26, 4.9, 36.56], [0.71, 2.71, 36.1], [3.34, 6.82, 35.64], [1.14, 6.08, 35.16], [1.34, 7.77, 34.69], [-6.68, 5.09, 34.24], [2.76, 8.23, 33.76], [-0.9, 2.17, 33.29], [1.73, 6.27, 32.8], [-6.27, 3.6, 32.4], [-0.23, 7.27, 31.81], [-0.49, 0.66, 31.51], [1.24, 7.74, 30.77], [-2.36, 1.69, 30.55], [-0.58, 8.93, 29.96], [-2.51, 8.1, 40.61], [-2.26, 9.8, 40.36], [-4.38, 9.09, 39.76], [1.12, 4.46, 39.53], [1.31, 6.14, 39.06], [-1.82, 8.32, 38.4], [-4.07, 7.58, 37.97], [-3.83, 9.27, 37.5], [1.72, 4.66, 37.06], [-2.41, 9.75, 36.56], [-6.07, 3.68, 36.1], [-3.44, 7.79, 35.64], [-5.64, 7.05, 35.16], [2.32, 4.85, 34.67], [-1.82, 9.93, 34.22], [-4.02, 9.2, 33.72], [-3.82, 10.87, 33.29], [-5.05, 7.25, 32.78], [-1.41, 8.47, 32.28], [0.74, 4.32, 31.79], [-3.41, 9.4, 31.39], [2.16, 4.74, 30.69], [2.36, 6.46, 30.52], [0.18, 5.81, 29.95]], "largest_force_eV_per_A": 0.043}, "notes_on_the_results": {"warnings": ["The Fermi level has reached r²SCAN's own conduction band, whose carriers hold it back, so the barriers are less sure. The edges are read just behind the relaxed atoms.", "The joined cell has rearranged, moving an atom of B in TaB₂ by 1.6 Å, and another search could end elsewhere."]}, "run_times": ["structure search with the learned potential PET-MAD and D3 (216 atoms): 286 s on 16 vCPUs (AMD EPYC).", "r²SCAN+rVV10 potentials and edges of a bulk crystal in our DFT code (8 atoms): 14 s on 16 vCPUs (AMD EPYC).", "HSE06 band edges of a bulk crystal in our DFT code (8 atoms): 4 s on 16 vCPUs (AMD EPYC).", "r²SCAN+rVV10 relaxation of a slab in our DFT code, 5 runs (96 to 216 atoms): 65 to 844 s each on 16 vCPUs (AMD EPYC, Intel Xeon).", "r²SCAN+rVV10 single point of a slab in our DFT code, 2 runs (216 atoms): 390 to 479 s each on 60 vCPUs (Intel Xeon).", "r²SCAN+rVV10 single point of a slab in our DFT code, 3 runs (96 to 120 atoms): 86 to 280 s each on 16 vCPUs (Intel Xeon)."]}